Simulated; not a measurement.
{"reaction": "Al(CH3CH(CH3)O)(CH3)2 + O → Al(CH3C(CH3)O)(CH3)2 + OH", "what": "Abstraction in the gas: O takes H from C.", "abbreviations": {"CH3CH(CH3)O": "isopropoxide"}, "about": "One reaction of two uncharged molecules in the gas. The first is a precursor for atomic layer or chemical vapour deposition, a fragment of one or the product of its earlier exchanges, and the other a co-reactant, etchant, by-product or radical that it may meet. Such reactions run where doses overlap, and are only analogues of those on a surface. The reaction was listed by rule, so the same pair may react faster in another way, and its molecules may never have been made. Each is taken as a monomer, though some, such as BH3 and many of Al's, dimerise. Formulas show which atoms are joined, and no multiple bonds.", "method": {"program": "PySCF 2.15.1, in Gaussian basis sets with density fitting. Elements beyond Kr have scalar-relativistic core potentials, and lighter ones no relativity.", "search": "The learned potential OrbMol-v2 searched each molecule's shapes, conformers and spins. It sought the path from random guesses with the bonds half made, and by drawing the free molecules together, and followed each saddle down on both sides. Isomers of one complex are taken to interconvert freely.", "structures": "The lowest few forms of each molecule and the lowest path's saddles were relaxed in ωB97X-D3(BJ), in def2-TZVP with def2-SVP on C and H. So were that path's intermediates, and the reactants' complex and the deepest one where the potential binds them by over 34 kJ/mol, in one whole spin. That functional also gave the harmonic vibrations (by finite differences), the dipoles, the Mayer bond orders and the Hirshfeld charges, whose free atoms are spherical, spin-restricted Hartree–Fock ones.", "energies": "Single points on those structures in def2-TZVPD, with no counterpoise correction. ωB97M-V is the main method, and each molecule has the spin that is lowest in it. Open shells are unrestricted, and so is a singlet saddle, pair's complex or molecule with a partly filled d shell, where ωB97X-D3(BJ) finds that lower. Those states were tested for stability only in that functional, from which the others start. The d⁰ molecules of Cr, Ru and Os were tested too, unless a doubt says otherwise, but are taken as open shells only where all four functionals prefer that by 8 kJ/mol or more, since exact exchange favours it. Other singlet molecules are restricted and untested. r²SCAN has no exact exchange, and usually puts barriers too low. Spin–orbit coupling is left out, but for the levels of free O, OH and halogen atoms, which are from separate first-order PBE0 runs in our DFT code.", "CCSD(T)": "On restricted Hartree–Fock orbitals with a frozen core, in def2-TZVPP, plus MP2's change on going to def2-QZVPP. It isn't extrapolated to a complete basis. Transition metals' outer s and p shells, and the d shells of Ga to Br and In to I, are correlated in these valence bases with no counterpoise correction, which overbinds their saddles and complexes (by up to 26 kJ/mol, or 39%, in a few tests in MP2).", "thermal_terms": "Ideal gases at 1 bar, of rigid rotors with unscaled harmonic vibrations, each in one conformer. The entropy of modes under about 100 cm⁻¹ is damped by Grimme's formula. All the methods share these terms.", "rates": "Transition-state theory from the free reactants over each saddle, with Eckart's tunnelling. That is in series with their meeting, as hard spheres 5 Å across, and with the products' parting, by detailed balance with such a meeting (or for a single product, with its falling apart at kT/h). They're forward rates, in the limit of high pressure, with any complex in a steady state. An error of 10 kJ/mol changes one eightfold at 300 °C. The shared entropies' error can be tenfold too, and isn't in the spread."}, "known_errors": ["Against measurements on small molecules, ωB97M-V missed three of our five marks. Its reaction enthalpies are off by 7 kJ/mol on average (8%) in 27 cases with no transition metal, which passed, and by 20 (24%) in 14 with one, which missed. Its 16 rates of abstraction are off threefold on average, which passed. Its 12 other rates are off twentyfold, and their changes between like cases by 106%, which missed. The worst are its only two of transition metals: Ti(NMe2)4 with NH3 is ten million times too slow, for no known reason, and Fe(CO)4 with H2, which changes spin, 20,000 times too fast. Its 20 activation energies are off by 7 kJ/mol (42%), which missed. In that order CCSD(T), which lacks that Ti case, is off by 6%, 16%, elevenfold, eightfold and 21%. Four more cases have no calculated rate. Nearly all the rates are of silanes and germanes, and none is of Mo, W, Ru, Rh or Ir, nor of an exchange between centres, a silylation, an addition to an oxo or a transfer of O.", "In 47 random cases with a rate, most of them small, a separate search from other random starts gave one over ten times higher in 1 (2%), by 300,000 times, and over ten times lower in 2.", "DFT refines only the potential's lowest saddle for a stage, unless that fails. "], "molecules": {"Al(CH3CH(CH3)O)(CH3)2": {"spin": "singlet", "reacting_bonds": ["C–H 1.11 Å, order 0.92"], "charges_e": ["Al +0.61", "C +0.03"], "dipole_D": 0.99, "symmetry_number": 1}, "O": {"spin": "triplet", "dipole_D": 0.0, "symmetry_number": 1}, "Al(CH3C(CH3)O)(CH3)2": {"spin": "doublet", "charges_e": ["Al +0.62"], "dipole_D": 0.88, "symmetry_number": 1}, "OH": {"spin": "doublet", "reacting_bonds": ["O–H 0.98 Å, order 0.99"], "charges_e": ["O -0.17"], "dipole_D": 1.75, "symmetry_number": 1}}, "reaction_enthalpy_at_298_K_kJ_mol": {"ωB97M-V": -44.1, "PW6B95-D3(BJ)": -50.2, "PBE0-D3(BJ)": -55.9, "r²SCAN-D4": -72.0, "CCSD(T)": -34.4, "range": "37.6 kJ/mol, 73% of their mean size", "signs": "agree"}, "of_which_zero_point_kJ_mol": -14.6, "reaction_entropy_at_298_K_J_mol_K": 28.6, "ωB97M-V_reaction_free_energy_at_1_bar_kJ_mol": {"100 °C": -54.9, "200 °C": -58.1, "300 °C": -61.4, "400 °C": -64.8}, "paths": [{"whole_spin": "triplet", "tries": 208, "path": "The lowest found. A lower one may exist.", "stages": [{"saddle_between": "the reactants' complex and the products' complex, by descents on the potential, whose saddle is like this one", "imaginary_mode_cm-1": "881i", "enthalpy_over_the_free_reactants_at_298_K_kJ_mol": {"ωB97M-V": -124.6, "PW6B95-D3(BJ)": -143.2, "PBE0-D3(BJ)": -145.7, "r²SCAN-D4": -188.7, "range": "64.1 kJ/mol, 43% of their mean size", "signs": "agree"}, "of_which_zero_point_kJ_mol": -12.1, "entropy_at_298_K_J_mol_K": -135.0, "parting": ["C–H 1.21 Å, order 0.67"], "forming": ["O–H 1.45 Å, order 0.25"], "other_bonds_between_the_two": ["Al–O 1.74 Å, order 1.16"], "charge_on_the_first_reactants_atoms_e": 0.37, "spin_on_them": 1.32, "structure_Å": "Al 0.00 0.00 0.00; C 1.38 -0.06 -1.36; H 0.99 -0.42 -2.33; H 2.22 -0.72 -1.07; H 1.80 0.95 -1.52; C -0.38 -2.38 0.09; H -1.37 -2.36 0.56; H 0.50 -2.57 0.72; H -0.32 -2.61 -0.98; C -1.51 -0.23 3.22; H -1.58 -1.25 2.82; H -0.83 -0.25 4.10; H -2.51 0.09 3.56; C -0.95 0.73 2.19; H -1.70 0.69 1.23; C -0.90 2.18 2.62; H -1.89 2.53 2.96; H -0.56 2.82 1.80; H -0.19 2.29 3.46; O 0.29 0.30 1.69; O -1.68 0.43 -0.20"}], "lowest_complexes_found": [{"what": "the products' complex", "enthalpy_over_the_free_reactants_at_298_K_kJ_mol": {"ωB97M-V": -258.3, "PW6B95-D3(BJ)": -268.1, "PBE0-D3(BJ)": -270.1, "r²SCAN-D4": -305.3, "range": "47.0 kJ/mol, 17% of their mean size", "signs": "agree"}, "entropy_at_298_K_J_mol_K": -109.1, "parting": ["C–H 4.40 Å, order 0.00"], "forming": ["O–H 0.96 Å, order 0.94"], "other_bonds_between_the_two": ["Al–O 1.71 Å, order 1.20"], "charge_on_the_first_reactants_atoms_e": 0.42, "spin_on_them": 1.97}, {"what": "the reactants' complex", "enthalpy_over_the_free_reactants_at_298_K_kJ_mol": {"ωB97M-V": -145.8, "PW6B95-D3(BJ)": -154.7, "PBE0-D3(BJ)": -152.6, "r²SCAN-D4": -186.2, "range": "40.4 kJ/mol, 25% of their mean size", "signs": "agree"}, "entropy_at_298_K_J_mol_K": -122.0, "parting": ["C–H 1.11 Å, order 0.93"], "forming": ["O–H 4.52 Å, order 0.00"], "other_bonds_between_the_two": ["Al–O 1.76 Å, order 1.06"], "charge_on_the_first_reactants_atoms_e": 0.3, "spin_on_them": 1.04}]}], "rates": {"°C": [100, 200, 300, 400], "log10_rate_constant_cm3_per_molecule_and_s": {"ωB97M-V": [-9.2, -9.2, -9.1, -9.1], "PW6B95-D3(BJ)": [-9.2, -9.2, -9.1, -9.1], "PBE0-D3(BJ)": [-9.2, -9.2, -9.1, -9.1], "r²SCAN-D4": [-9.2, -9.2, -9.1, -9.1], "range": [0.0, 0.0, 0.0, 0.0]}, "ωB97M-V_log10_chance_per_collision": [0.0, 0.0, 0.0, 0.0], "ωB97M-V_limited_at_300_°C_by": "the reactants' meeting, so this is only a ceiling, and the need to line up can make the real rate far lower", "ωB97M-V_tunnelling_factor_at_the_highest_saddle": [1.0, 1.0, 1.0, 1.0]}, "doubts": ["Some of these results are doubtful; see the notes after them."], "notes_on_the_results": {"doubts": ["Its highest saddle lies below the free reactants in electronic energy, where transition-state theory overstates the rate. No barrier was sought on the way into the complex before it.", "At 100 °C and 1 bar a complex's free energy in ωB97M-V is 163 kJ/mol under both the free reactants' and the products'. So once collisions have cooled it the pair can be held there, and the products may come far more slowly than this rate, which counts only free reactants."]}, "run_times": ["search over shapes, conformers and spins, with the learned potential OrbMol-v2, 3 runs (2 to 20 atoms): 9 to 100 s each on 4 vCPUs (AMD EPYC, Intel Xeon).", "ωB97X-D3(BJ) relaxations and vibrations, and single points in four functionals, in PySCF, 2 runs (19 to 20 atoms): 726 to 1,784 s each on 8 vCPUs (AMD EPYC).", "ωB97X-D3(BJ) relaxations and vibrations, and single points in four functionals, in PySCF, 2 runs (1 to 2 atoms): 5 to 7 s each on 4 vCPUs (AMD EPYC).", "search for a reaction's path, with the learned potential OrbMol-v2, 2 runs (21 atoms): 459 to 758 s each on 16 vCPUs (AMD EPYC, Intel Xeon).", "ωB97X-D3(BJ) saddle search and vibrations, and single points in four functionals, in PySCF (21 atoms): 2,034 s on 8 vCPUs (Intel Xeon).", "ωB97X-D3(BJ) relaxation of a complex, its vibrations, and single points in four functionals, in PySCF, 2 runs (21 atoms): 2,314 to 2,625 s each on 8 vCPUs (AMD EPYC, Intel Xeon).", "CCSD(T) in a triple-zeta basis, and MP2 in that and a quadruple-zeta one, in PySCF (20 atoms): 2,099 s on 16 vCPUs (Intel Xeon).", "CCSD(T) in a triple-zeta basis, and MP2 in that and a quadruple-zeta one, in PySCF, 2 runs (1 to 2 atoms): 5 s each on 4 vCPUs (AMD EPYC).", "CCSD(T) in a triple-zeta basis, and MP2 in that and a quadruple-zeta one, in PySCF (19 atoms): 8,367 s on 32 vCPUs (AMD EPYC)."]}